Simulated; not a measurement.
{"series": "Ordered monolayers: R = 12,12,12-trifluorododecyl; bare wurtzite ZnO(10-10); 2.39 molecules per nm²", "what_changes": "the head", "about": "These values are gathered from the members' own records, and the series may have further members that aren't given here. A pair of members is compared in the methods that have both. The methods disagree on it if two put it in opposite orders, each by more than any stated margin, and it's otherwise too close to tell if one is within that margin. Signs are counted likewise. A percentage is null where the mean size is within the margin. Agreement between methods doesn't show that they're right.", "quantities": [{"quantity": "the energy of the equation, per molecule, in eV", "methods_and_checks": ["Plane-wave PAW DFT in VASP 6.6.1, at 0 K with no vibrations. rev-vdW-DF2 relaxed the structures, and r²SCAN+rVV10, optB88-vdW and BEEF-vdW are single points on those. These calculations missed our marks against measured monolayers, as their changes of work function are off by 69 to 87%, mostly too negative, and their energies are unchecked. A second, harder search of 55 random layers found a packing over 0.1 eV lower for 3 of them, by up to 0.3 eV (16%). It moved their changes of work function, which depend strongly on the packing, by about 0.14 eV (12%) on average, and by up to 1.6 eV."], "members": [{"member": "R–COOH → RCOO* + H*", "rev-vdW-DF2": -3.18, "r²SCAN+rVV10": -3.42, "optB88-vdW": -3.71, "BEEF-vdW": -3.03}, {"member": "R–PO(OH)₂ → RPO₃H* + H*", "note": "Protons moved as it relaxed. In each cell the molecules have given 3 to the face, where by the equation they give 2. The values are of the relaxed structure.", "rev-vdW-DF2": -4.09, "r²SCAN+rVV10": -4.39, "optB88-vdW": -4.6, "BEEF-vdW": -3.78}, {"member": "R–SH → RS* + H*", "rev-vdW-DF2": -2.78, "r²SCAN+rVV10": -2.95, "optB88-vdW": -3.23, "BEEF-vdW": -2.57}], "agreement": {"margin": 0.1, "all methods": {"on_each_member's_sign": {"agree": 3, "disagree": 0}, "on_each_pair's_order": {"agree": 3, "disagree": 0}}, "r²SCAN+rVV10 against rev-vdW-DF2": {"on_each_member's_sign": {"agree": 3, "disagree": 0}, "on_each_pair's_order": {"agree": 3, "disagree": 0}, "mean_difference": -0.237, "mean_absolute_difference_as_percent_of_the_mean_size": 7.1, "mean_absolute_difference_in_changes_between_members_as_percent_of_their_mean_size": 9.9}, "optB88-vdW against rev-vdW-DF2": {"on_each_member's_sign": {"agree": 3, "disagree": 0}, "on_each_pair's_order": {"agree": 3, "disagree": 0}, "mean_difference": -0.497, "mean_absolute_difference_as_percent_of_the_mean_size": 14.8, "mean_absolute_difference_in_changes_between_members_as_percent_of_their_mean_size": 6.1}, "BEEF-vdW against rev-vdW-DF2": {"on_each_member's_sign": {"agree": 3, "disagree": 0}, "on_each_pair's_order": {"agree": 3, "disagree": 0}, "mean_difference": 0.223, "mean_absolute_difference_as_percent_of_the_mean_size": 6.7, "mean_absolute_difference_in_changes_between_members_as_percent_of_their_mean_size": 12.2}}}, {"quantity": "the change of work function, in eV", "methods_and_checks": ["Plane-wave PAW DFT in VASP 6.6.1, at 0 K with no vibrations. rev-vdW-DF2 relaxed the structures, and r²SCAN+rVV10, optB88-vdW and BEEF-vdW are single points on those. These calculations missed our marks against measured monolayers, as their changes of work function are off by 69 to 87%, mostly too negative, and their energies are unchecked. A second, harder search of 55 random layers found a packing over 0.1 eV lower for 3 of them, by up to 0.3 eV (16%). It moved their changes of work function, which depend strongly on the packing, by about 0.14 eV (12%) on average, and by up to 1.6 eV."], "members": [{"member": "R–COOH → RCOO* + H*", "rev-vdW-DF2": -0.68, "r²SCAN+rVV10": -0.63, "optB88-vdW": -0.67, "BEEF-vdW": -0.6}, {"member": "R–PO(OH)₂ → RPO₃H* + H*", "note": "Protons moved as it relaxed. In each cell the molecules have given 3 to the face, where by the equation they give 2. The values are of the relaxed structure.", "rev-vdW-DF2": 0.89, "r²SCAN+rVV10": 0.99, "optB88-vdW": 0.9, "BEEF-vdW": 1.01}, {"member": "R–SH → RS* + H*", "rev-vdW-DF2": -0.74, "r²SCAN+rVV10": -0.69, "optB88-vdW": -0.74, "BEEF-vdW": -0.66}], "agreement": {"margin": 0.3, "all methods": {"on_each_member's_sign": {"agree": 3, "disagree": 0}, "on_each_pair's_order": {"agree": 2, "disagree": 0, "too_close_to_tell": 1}}, "r²SCAN+rVV10 against rev-vdW-DF2": {"on_each_member's_sign": {"agree": 3, "disagree": 0}, "on_each_pair's_order": {"agree": 2, "disagree": 0, "too_close_to_tell": 1}, "mean_difference": 0.0667, "mean_absolute_difference_as_percent_of_the_mean_size": 8.7, "mean_absolute_difference_in_changes_between_members_as_percent_of_their_mean_size": 3.1}, "optB88-vdW against rev-vdW-DF2": {"on_each_member's_sign": {"agree": 3, "disagree": 0}, "on_each_pair's_order": {"agree": 2, "disagree": 0, "too_close_to_tell": 1}, "mean_difference": 0.00667, "mean_absolute_difference_as_percent_of_the_mean_size": 0.9, "mean_absolute_difference_in_changes_between_members_as_percent_of_their_mean_size": 0.6}, "BEEF-vdW against rev-vdW-DF2": {"on_each_member's_sign": {"agree": 3, "disagree": 0}, "on_each_pair's_order": {"agree": 2, "disagree": 0, "too_close_to_tell": 1}, "mean_difference": 0.0933, "mean_absolute_difference_as_percent_of_the_mean_size": 12.1, "mean_absolute_difference_in_changes_between_members_as_percent_of_their_mean_size": 2.5}}}]}